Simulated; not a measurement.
{"formula": "Mg3Zr2Ga3", "space_group": "Pmmm", "property": "plasma frequency and Fermi velocity", "method": {"name": "r²SCAN", "program": "The DFT code and BoltzTraP2 26.3.1", "known_error": "In our tests on 28 metals, its plasma frequencies missed the measured ones by 13% in the median and were mostly too high, most of all in the magnets Fe and FeSn, at 1.7 and 2.6 times the measured."}, "notes": ["BoltzTraP2 interpolated the bands from 612 irreducible k-points. The sums over the Fermi surface are at 300 K, without spin–orbit coupling. The plasma frequency is Drude's, unscreened. All electrons are taken to have one mean free path λ, which isn't calculated. Correlations that make electrons heavier are left out."], "structure": {"cell": {"a": 4.038, "b": 4.242, "c": 8.689}, "sites": [["Mg", "1a", 0, 0, 0], ["Mg", "1c", 0, 0, 0.5], ["Mg", "1f", 0.5, 0.5, 0], ["Zr", "2r", 0, 0.5, 0.2641], ["Ga", "1h", 0.5, 0.5, 0.5], ["Ga", "2s", 0.5, 0, 0.2467]], "relaxed_in": "r²SCAN", "starting_structure": "a guess, made by putting other elements into another crystal's structure, and relaxing or resizing it with learned potentials"}, "values": {"plasma_frequency_eV": 4.27, "rms_fermi_velocity_1e5_m_per_s": 6.35, "resistivity_times_mean_free_path_1e-16_ohm_m2": 18.7, "lowest_plasma_frequency_eV": 3.6, "highest_plasma_frequency_eV": 4.82, "resistivity_times_mean_free_path_along_best_axis_1e-16_ohm_m2": 15.9, "resistivity_times_mean_free_path_along_worst_axis_1e-16_ohm_m2": 25.6}, "ground_state": {"method": "r²SCAN", "program": "dft", "energy_above_hull_meV_per_atom": 24, "magnetic_order": "none"}, "notes_on_the_results": {"notes": ["The plasma frequency is 4.82 eV along a, 4.31 along b and 3.60 along c, with a root mean square of 4.27. On their own k-mesh, these sums have 0.32 states per eV and atom at the Fermi level.", "The resistivity times λ is 15.9 × 10⁻¹⁶ Ω m² along a, 17.2 along b and 25.6 along c, with a harmonic mean of 18.7."]}, "run_times": {"this_property": ["r²SCAN single point with band energies (8 atoms, 294 k-points, bands at 100 k-points): 16 s on 4 vCPUs (AMD EPYC).", "r²SCAN single point with band energies, 4 runs (8 atoms, 294 k-points): from 10 s (bands at 245 k-points) to 13 s (bands at 320 k-points) on 16 vCPUs (AMD EPYC), summing to 45 s.", "BoltzTraP2, band interpolation and Boltzmann transport, 3 runs (8 atoms, 5 bands): from 8 s (100 irreducible k-points) to 10 s (245 irreducible k-points) on 4 vCPUs (AMD EPYC), summing to 27 s.", "Together these used 15 vCPU-minutes."]}}